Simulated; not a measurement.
{"series": "The wires of TaSi2 (C40) along [10-10]", "what_changes": "the diameter, and with it the cross-section's shape and any surplus element", "about": "These values are gathered from the members' own records, and the series may have further members that aren't given here. A pair of members is compared in the methods that have both. The methods disagree on it if two put it in opposite orders, each by more than any stated margin, and it's otherwise too close to tell if one is within that margin. Signs are counted likewise. A percentage is null where the mean size is within the margin. Agreement between methods doesn't show that they're right.", "quantities": [{"quantity": "the ballistic conductance per area along [10-10], in 1/(fΩ m²)", "methods_and_checks": ["Plane-wave DFT in VASP, for perfect, free-standing cuts through the crystal, relaxed in r²SCAN in their shortest repeat, and scaled to each other method's lattice. PBEsol+SOC has spin–orbit coupling. Sizes are nominal. The ballistic conductance counts the open channels at 300 K, and isn't a resistivity. It hasn't been checked against measurements."], "members": [{"member": "0.45 nm, of Ta3Si6", "note": "An atom moved by 1.2 Å from the ideal cut, so this has partly rebuilt itself, and may no longer have the named faces or the crystal's packing.", "r²SCAN": 0.979, "PBEsol": 1.02, "RPBE": 0.967, "PBEsol+SOC": 0.945}, {"member": "0.58 nm, of Ta5Si10", "note": "An atom moved by 1.7 Å from the ideal cut, so this has partly rebuilt itself, and may no longer have the named faces or the crystal's packing. In r²SCAN two starts ended in different states of the spins. ", "r²SCAN": 0.527, "PBEsol": 0.524, "RPBE": 0.497, "PBEsol+SOC": 0.521}, {"member": "0.82 nm, of Ta10Si20", "r²SCAN": 0.39, "PBEsol": 0.426, "RPBE": 0.402, "PBEsol+SOC": 0.345}, {"member": "0.97 nm, of Ta14Si28", "note": "An atom moved by 0.8 Å from the ideal cut, so this has partly rebuilt itself, and may no longer have the named faces or the crystal's packing.", "r²SCAN": 0.324, "PBEsol": 0.321, "RPBE": 0.317, "PBEsol+SOC": 0.271}], "agreement": {"margin": 0.01, "all methods": {"on_each_member's_sign": {"agree": 4, "disagree": 0}, "on_each_pair's_order": {"agree": 6, "disagree": 0}}, "PBEsol against r²SCAN": {"on_each_member's_sign": {"agree": 4, "disagree": 0}, "on_each_pair's_order": {"agree": 6, "disagree": 0}, "mean_difference": 0.0178, "mean_absolute_difference_as_percent_of_the_mean_size": 3.7, "mean_absolute_difference_in_changes_between_members_as_percent_of_their_mean_size": 8.1}, "RPBE against r²SCAN": {"on_each_member's_sign": {"agree": 4, "disagree": 0}, "on_each_pair's_order": {"agree": 6, "disagree": 0}, "mean_difference": -0.00925, "mean_absolute_difference_as_percent_of_the_mean_size": 2.7, "mean_absolute_difference_in_changes_between_members_as_percent_of_their_mean_size": 6.2}, "PBEsol+SOC against r²SCAN": {"on_each_member's_sign": {"agree": 4, "disagree": 0}, "on_each_pair's_order": {"agree": 6, "disagree": 0}, "mean_difference": -0.0345, "mean_absolute_difference_as_percent_of_the_mean_size": 6.2, "mean_absolute_difference_in_changes_between_members_as_percent_of_their_mean_size": 7.2}}}, {"quantity": "the excess energy over the bulk and any surplus element, for the nominal surface, in J/m²", "methods_and_checks": ["Plane-wave DFT in VASP, for perfect, free-standing cuts through the crystal, relaxed in r²SCAN in their shortest repeat, and scaled to each other method's lattice. PBEsol+SOC has spin–orbit coupling. Sizes are nominal. The ballistic conductance counts the open channels at 300 K, and isn't a resistivity. It hasn't been checked against measurements."], "members": [{"member": "0.45 nm, of Ta3Si6", "note": "An atom moved by 1.2 Å from the ideal cut, so this has partly rebuilt itself, and may no longer have the named faces or the crystal's packing.", "r²SCAN": 2.18, "PBEsol": 2.39, "RPBE": 1.89}, {"member": "0.58 nm, of Ta5Si10", "note": "An atom moved by 1.7 Å from the ideal cut, so this has partly rebuilt itself, and may no longer have the named faces or the crystal's packing. In r²SCAN two starts ended in different states of the spins. ", "r²SCAN": 2.09, "PBEsol": 2.31, "RPBE": 1.81}, {"member": "0.82 nm, of Ta10Si20", "r²SCAN": 2.16, "PBEsol": 2.34, "RPBE": 1.88}, {"member": "0.97 nm, of Ta14Si28", "note": "An atom moved by 0.8 Å from the ideal cut, so this has partly rebuilt itself, and may no longer have the named faces or the crystal's packing.", "r²SCAN": 2.14, "PBEsol": 2.34, "RPBE": 1.87}], "agreement": {"margin": 0.03, "all methods": {"on_each_member's_sign": {"agree": 4, "disagree": 0}, "on_each_pair's_order": {"agree": 1, "disagree": 0, "too_close_to_tell": 5}}, "PBEsol against r²SCAN": {"on_each_member's_sign": {"agree": 4, "disagree": 0}, "on_each_pair's_order": {"agree": 2, "disagree": 0, "too_close_to_tell": 4}, "mean_difference": 0.202, "mean_absolute_difference_as_percent_of_the_mean_size": 9.5, "mean_absolute_difference_in_changes_between_members_as_percent_of_their_mean_size": 44.8}, "RPBE against r²SCAN": {"on_each_member's_sign": {"agree": 4, "disagree": 0}, "on_each_pair's_order": {"agree": 3, "disagree": 0, "too_close_to_tell": 3}, "mean_difference": -0.28, "mean_absolute_difference_as_percent_of_the_mean_size": 13.1, "mean_absolute_difference_in_changes_between_members_as_percent_of_their_mean_size": 20.7}}}]}